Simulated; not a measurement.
{"material": "Pm-3m TmAu(110) on P2₁/c La₂SiO₅(100)", "family": "metals on semiconductors and insulators", "design": {"substrate": "La2SiO5", "film": "TmAu", "fit": 1}, "method": "One abrupt interface between two stoichiometric slabs in vacuum, at 0 K, with the film strained to the substrate. Indices are on the axes of each space group's standard setting. Each crystal was relaxed beforehand in r²SCAN+rVV10 in VASP. The learned potential PET-MAD ranked its faces and endings, and with D3 chose the arrangement, and but for magnetic metals and some other magnets set the film's thinning and inner displacements and each slab's far face, which DFT holds as they are. r²SCAN+rVV10 in our DFT code (PAW, 480 eV, dipole correction) relaxed up to 6 Å on each side of the interface, and the same atoms of each slab alone, for up to three pairs of endings. The values are those of the pair with the highest work of separation less the cost of its two cuts, which is the potential's less what the bare slabs gain in DFT. Band edges are those of the unstrained bulk crystals in HSE06, plus any spin–orbit shift from r²SCAN in VASP, lined up by the atoms' potentials in each slab's middle, and followed to the interface along any field there.", "check_against_measurements": {"summary": "The barriers were compared with published measurements on 249 pairs, whatever face was measured and with a pair's two barriers related by its measured gap, and were 0.45 eV off for electrons and 0.53 for holes (root mean square), with the largest misses on wide gaps. Their differences between two substrates under one metal beat predicting none, though for electrons only narrowly without the gaps of over 5 eV, but those between two metals on one substrate didn't: they were 0.44 eV off against 0.38, though 70% of those measured at 0.2 eV or more had the right sign. The works were compared with those of 62 pairs, mostly from liquid drops on ceramics or glass and then raised by 28% (the median by which the solid metals' calculated surface energies exceed their liquids' measured surface tensions), and were 0.76 J/m² too high on average, most of all on nitrides, SiC and diamond, and their differences were worse than predicting none (1.04 against 0.54 J/m²). The dipole is unchecked. Where two metals' barriers were calculated to differ by 0.65 eV or more, the measured difference was typically a third of that, so a ranking of metals is the calculation's, and may not hold in real contacts. The 25 electron barriers that were calculated at 0.6 eV or less, with 1.5 eV or more for holes, were 0.5 eV too low on average. About a fifth of the library was added after this comparison: most of its magnets, ordered alloys and semimetals, every crystal of over 24 atoms, and those with Pr, Nd or a noble gas. Eleven electron barriers with those metals, seven of them Cr's, were then 0.77 eV off, or 0.43 without Cr on BN, which was 2.2 eV too low. Three more were stopped unfinished.", "properties": {"electron barrier": {"bar": "missed, with an error in a change of substrate of 0.63 eV, against a bar of 0.40 and 1.31 for predicting no change", "least_change_taken_as_resolved": "0.65 eV"}, "hole barrier": {"bar": "missed, with an error in a change of substrate of 0.80 eV, against a bar of 0.40 and 1.71 for predicting no change", "least_change_taken_as_resolved": "0.8 eV"}}, "failed": {"a barrier's change between two metals on one substrate": "an error of 0.44 eV, against a bar of 0.40 and 0.38 for predicting no change", "work of separation": "an error in a change of 1.04 J/m², against a bar of 0.45 and 0.54 for predicting no change"}}, "known_limit": "Against measurements of liquid metals on crystals with a gap, this method's works of separation did worse than predicting no change. They are those of ideal, clean faces, and can be many times the measured ones, above all on diamond, SiC and nitrides. Where our DFT code holds a lanthanide's 4f shell in the core, it uses pslibrary's PAW files with an added f projector. That projector was set by agreement with VASP, so a repeat in VASP isn't wholly independent.", "warnings": ["The 4f electrons of Tm are held in the core, as for a trivalent atom, by pslibrary's PAW files with an added f projector that was set by agreement with VASP.", "Only those faces of La₂SiO₅ that have small cells were tried, so it may have one of lower energy.", "Nothing tests whether the two crystals would react, or whether this interface could be grown. Other faces, endings or oxygen contents can give very different values."], "substrate": {"formula": "La2SiO5", "space_group": "P2_1/c", "lattice_lengths_A": [9.279, 7.502, 7.012], "face": "(100)", "cells_in_the_ending": 1, "outer_planes_before_relaxing": "La₂O₂, O₂ at 0.4 Å, Si₂O₂ at 1.0 Å, O₄ at 2.6 Å", "hse06_gap_eV": 6.24, "r2scan_rvv10_gap_without_spin_orbit_coupling_eV": 5.07, "spin_orbit_coupling_included": true, "bare_ionisation_energy_eV": 6.04, "bare_electron_affinity_eV": -0.2}, "film": {"formula": "TmAu", "space_group": "Pm-3m", "lattice_lengths_A": [3.51, 3.51, 3.51], "face": "(110)", "cells_in_the_ending": 1, "outer_planes_before_relaxing": "TmAu, TmAu at 2.5 Å", "note": "The lattice lengths are the unstrained crystal's, and the bare levels the strained film's.", "bare_work_function_eV": 3.6}, "fit": "6 cells of TmAu(110) on 2 of La₂SiO₅(100), with [001] along [001], in 105.2 Å² and 252 atoms; the film is strained by +0.8% and −0.1% in the plane and −0.2% along its normal", "values": {"electron_barrier_eV": 1.61, "hole_barrier_eV": 4.63, "work_of_separation_J_per_m2": 1.31, "shortest_distance_across_A": 2.28, "interface_dipole_eV": 2.18}, "standard_errors": {}, "definitions": {"electron_barrier_eV": "The substrate's conduction edge less the Fermi level.", "hole_barrier_eV": "The Fermi level less the substrate's valence edge.", "work_of_separation_J_per_m2": "The energy to part the interface into two relaxed slabs, with the film still strained.", "shortest_distance_across_A": "The shortest distance between an atom of the substrate and one of the film.", "interface_dipole_eV": "How far joining raises the film's levels against the substrate's, from where a common vacuum level puts them."}, "search": ["the learned potential PET-MAD, with D3's dispersion, relaxed 32 placings, and has a work of separation of 1.28 J/m² for this one", "La₂SiO₅ ends, before relaxing and in one cell of its face, in La₂O₂, O₂ at 0.4 Å, Si₂O₂ at 1.0 Å, O₄ at 2.6 Å", "TmAu ends, before relaxing and in one cell of its face, in TmAu, TmAu at 2.5 Å", "the potential has no spin, and was given Y in place of Tm"], "other_endings": [], "bonding": "shortest distance across 2.28 Å (Tm–O, the film's atom first); contacts within 1.17 times their covalent radii and 0.7 Å of both atoms' shortest: Tm–O 7.6 per nm² at 2.28–2.47 Å, Au–La 5.7 per nm² at 3.02–4.00 Å, Tm–La 1.9 per nm² at 3.47 Å", "structure": {"cell_A": [[7.012, 0.0, 0.0], [0.0, 15.003, 0.0], [0.0, 0.0, 50.4]], "symbols": "O O La La O O Si Si O O O O O O La La La La O O O O O O Si Si O O La La O O O O La La O O Si Si O O O O O O La La La La O O O O O O Si Si O O La La O O O O La La O O Si Si O O O O O O La La La La O O O O O O Si Si O O La La O O O O La La O O Si Si O O O O O O La La La La O O O O O O Si Si O O La La O O O O La La O O Si Si O O O O O O La La La La O O O O O O Si Si O O La La O O O O La La O O Si Si O O O O O O La La La La O O O O O O Si Si O O La La O O Tm Au Tm Au Tm Au Tm Au Tm Au Tm Au Tm Au Tm Au Tm Au Tm Au Tm Au Tm Au Tm Au Tm Au Tm Au Tm Au Tm Au Tm Au Tm Au Tm Au Tm Au Tm Au Tm Au Tm Au Tm Au Tm Au Tm Au Tm Au Tm Au Tm Au", "substrate_atoms": 192, "positions_from_the_learned_potential_A": [[3.19, 2.06, 6.56], [6.69, 1.68, 6.57], [3.08, 4.42, 6.54], [6.58, 6.83, 6.54], [5.38, 4.18, 6.52], [1.88, 7.06, 6.52], [3.0, 0.57, 7.15], [6.5, 3.17, 7.16], [0.81, 4.18, 7.19], [4.32, 7.07, 7.19], [2.75, 0.82, 8.8], [6.26, 2.93, 8.8], [3.13, 4.63, 8.79], [6.64, 6.61, 8.79], [0.79, 4.69, 9.68], [4.3, 6.56, 9.68], [4.02, 2.74, 9.92], [0.52, 1.01, 9.92], [1.76, 2.82, 10.81], [5.26, 0.93, 10.81], [2.02, 6.49, 10.87], [5.53, 4.76, 10.87], [4.12, 3.22, 12.39], [0.61, 0.53, 12.39], [1.83, 6.92, 12.44], [5.33, 4.34, 12.44], [6.6, 3.47, 13.02], [3.09, 0.28, 13.02], [1.92, 2.6, 13.23], [5.43, 1.15, 13.23], [1.59, 5.65, 13.39], [5.09, 5.61, 13.39], [0.29, 1.86, 15.02], [3.79, 1.89, 15.02], [6.96, 4.91, 15.18], [3.46, 6.35, 15.18], [2.29, 4.03, 15.4], [5.79, 7.22, 15.4], [0.05, 0.58, 15.98], [3.55, 3.17, 15.98], [4.77, 4.28, 16.03], [1.26, 6.97, 16.03], [6.86, 0.99, 17.56], [3.36, 2.76, 17.56], [0.12, 4.7, 17.61], [3.62, 6.55, 17.61], [4.86, 4.69, 18.5], [1.36, 6.57, 18.5], [1.06, 2.82, 18.71], [4.57, 0.94, 18.71], [5.81, 2.8, 19.6], [2.3, 0.95, 19.6], [6.07, 6.51, 19.66], [2.57, 4.74, 19.66], [1.16, 3.22, 21.18], [4.66, 0.53, 21.18], [5.88, 6.92, 21.23], [2.37, 4.34, 21.23], [3.64, 3.47, 21.81], [0.13, 0.28, 21.81], [5.97, 2.6, 22.03], [2.47, 1.15, 22.03], [5.64, 5.65, 22.19], [2.13, 5.61, 22.19], [4.34, 1.86, 23.82], [0.83, 1.89, 23.82], [4.0, 4.91, 23.98], [0.5, 6.35, 23.98], [6.34, 4.03, 24.19], [2.83, 7.22, 24.19], [4.1, 0.58, 24.77], [0.59, 3.17, 24.77], [1.8, 4.28, 24.82], [5.31, 6.97, 24.82], [3.92, 1.02, 26.33], [0.38, 2.79, 26.36], [4.12, 4.71, 26.46], [0.61, 6.53, 26.46], [1.85, 4.71, 27.3], [5.36, 6.54, 27.29], [5.1, 2.81, 27.5], [1.64, 0.95, 27.45], [2.8, 2.82, 28.4], [6.33, 0.93, 28.36], [3.0, 6.51, 28.6], [6.51, 4.74, 28.61], [5.17, 3.07, 30.05], [1.63, 0.51, 30.0], [2.81, 7.01, 30.16], [6.32, 4.24, 30.16], [0.66, 3.56, 30.75], [3.92, 0.28, 31.01], [2.86, 2.69, 30.73], [6.34, 0.67, 30.63], [2.5, 5.74, 31.16], [6.0, 5.5, 31.17], [3.19, 9.56, 6.56], [6.69, 9.19, 6.57], [3.08, 11.92, 6.54], [6.58, 14.33, 6.54], [5.38, 11.69, 6.52], [1.88, 14.56, 6.52], [3.0, 8.07, 7.15], [6.5, 10.67, 7.16], [0.81, 11.68, 7.19], [4.32, 14.57, 7.19], [2.75, 8.32, 8.8], [6.26, 10.43, 8.8], [3.13, 12.14, 8.79], [6.64, 14.11, 8.79], [0.79, 12.2, 9.68], [4.3, 14.06, 9.68], [4.02, 10.24, 9.92], [0.52, 8.51, 9.92], [1.76, 10.32, 10.81], [5.26, 8.43, 10.81], [2.02, 13.99, 10.87], [5.53, 12.26, 10.87], [4.12, 10.72, 12.39], [0.61, 8.03, 12.39], [1.83, 14.42, 12.44], [5.33, 11.84, 12.44], [6.6, 10.97, 13.02], [3.09, 7.78, 13.02], [1.92, 10.1, 13.23], [5.43, 8.66, 13.23], [1.59, 13.15, 13.39], [5.09, 13.11, 13.39], [0.29, 9.36, 15.02], [3.79, 9.4, 15.02], [6.96, 12.41, 15.18], [3.46, 13.85, 15.18], [2.29, 11.53, 15.4], [5.79, 14.72, 15.4], [0.05, 8.09, 15.98], [3.55, 10.67, 15.98], [4.77, 11.78, 16.03], [1.26, 14.47, 16.03], [6.86, 8.5, 17.56], [3.36, 10.26, 17.56], [0.12, 12.2, 17.61], [3.62, 14.05, 17.61], [4.86, 12.19, 18.5], [1.36, 14.07, 18.5], [1.06, 10.32, 18.71], [4.57, 8.44, 18.71], [5.81, 10.3, 19.6], [2.3, 8.45, 19.6], [6.07, 14.01, 19.66], [2.57, 12.25, 19.66], [1.16, 10.72, 21.18], [4.66, 8.03, 21.18], [5.88, 14.42, 21.23], [2.37, 11.84, 21.23], [3.64, 10.97, 21.81], [0.13, 7.78, 21.81], [5.97, 10.1, 22.03], [2.47, 8.66, 22.03], [5.64, 13.15, 22.19], [2.13, 13.11, 22.19], [4.34, 9.36, 23.82], [0.83, 9.4, 23.82], [4.0, 12.41, 23.98], [0.5, 13.85, 23.98], [6.34, 11.53, 24.19], [2.83, 14.72, 24.19], [4.1, 8.09, 24.77], [0.59, 10.67, 24.77], [1.8, 11.78, 24.82], [5.31, 14.47, 24.82], [3.89, 8.47, 26.36], [0.41, 10.23, 26.34], [4.19, 12.21, 26.44], [0.68, 14.04, 26.44], [1.95, 12.26, 27.3], [5.45, 14.0, 27.3], [5.15, 10.3, 27.46], [1.59, 8.44, 27.49], [2.82, 10.31, 28.36], [6.31, 8.42, 28.4], [3.3, 14.35, 28.45], [6.81, 11.91, 28.46], [5.14, 10.74, 30.0], [1.67, 8.18, 30.05], [2.88, 14.4, 30.05], [6.38, 11.85, 30.06], [0.42, 10.97, 31.01], [4.16, 7.68, 30.75], [2.83, 10.57, 30.63], [6.37, 8.56, 30.73], [2.54, 12.87, 30.37], [6.05, 13.38, 30.39], [0.64, 5.61, 43.88], [2.39, 3.11, 43.59], [0.64, 3.11, 41.21], [2.39, 5.61, 41.39], [0.64, 5.61, 38.67], [2.39, 3.11, 38.67], [0.65, 3.33, 36.07], [2.46, 5.64, 35.18], [0.77, 5.16, 32.69], [2.51, 2.96, 33.75], [0.64, 0.61, 43.88], [2.39, 13.11, 43.59], [0.64, 13.11, 41.21], [2.39, 0.61, 41.39], [0.64, 0.61, 38.67], [2.39, 13.12, 38.67], [0.63, 13.1, 36.22], [2.6, 0.78, 36.14], [0.62, 0.65, 34.0], [2.38, 13.03, 33.87], [0.64, 10.61, 43.88], [2.39, 8.11, 43.59], [0.64, 8.11, 41.21], [2.39, 10.61, 41.39], [0.64, 10.62, 38.67], [2.39, 8.11, 38.67], [0.69, 7.87, 36.06], [2.22, 10.49, 36.17], [0.53, 10.85, 33.37], [2.2, 8.35, 33.61], [4.14, 5.61, 43.88], [5.89, 3.11, 43.59], [4.14, 3.11, 41.21], [5.9, 5.61, 41.39], [4.14, 5.61, 38.67], [5.9, 3.11, 38.67], [4.19, 3.35, 36.06], [5.96, 5.59, 35.18], [4.27, 6.09, 32.68], [5.71, 2.89, 33.6], [4.14, 0.61, 43.88], [5.89, 13.11, 43.59], [4.14, 13.11, 41.21], [5.9, 0.61, 41.39], [4.14, 0.61, 38.67], [5.9, 13.12, 38.67], [4.14, 13.12, 36.22], [5.73, 0.73, 36.17], [4.04, 0.39, 33.36], [5.88, 13.21, 33.88], [4.14, 10.61, 43.88], [5.89, 8.11, 43.59], [4.14, 8.11, 41.21], [5.9, 10.61, 41.39], [4.14, 10.62, 38.67], [5.9, 8.11, 38.67], [4.16, 7.91, 36.07], [6.11, 10.44, 36.15], [4.13, 10.58, 34.0], [6.02, 8.27, 33.75]], "relaxed_positions_A": [[3.19, 2.06, 6.56], [6.69, 1.68, 6.57], [3.08, 4.42, 6.54], [6.58, 6.83, 6.54], [5.38, 4.18, 6.52], [1.88, 7.06, 6.52], [3.0, 0.57, 7.15], [6.5, 3.17, 7.16], [0.81, 4.18, 7.19], [4.32, 7.07, 7.19], [2.75, 0.82, 8.8], [6.26, 2.93, 8.8], [3.13, 4.63, 8.79], [6.64, 6.61, 8.79], [0.79, 4.69, 9.68], [4.3, 6.56, 9.68], [4.02, 2.74, 9.92], [0.52, 1.01, 9.92], [1.76, 2.82, 10.81], [5.26, 0.93, 10.81], [2.02, 6.49, 10.87], [5.53, 4.76, 10.87], [4.12, 3.22, 12.39], [0.61, 0.53, 12.39], [1.83, 6.92, 12.44], [5.33, 4.34, 12.44], [6.6, 3.47, 13.02], [3.09, 0.28, 13.02], [1.92, 2.6, 13.23], [5.43, 1.15, 13.23], [1.59, 5.65, 13.39], [5.09, 5.61, 13.39], [0.29, 1.86, 15.02], [3.79, 1.89, 15.02], [6.96, 4.91, 15.18], [3.46, 6.35, 15.18], [2.29, 4.03, 15.4], [5.79, 7.22, 15.4], [0.05, 0.58, 15.98], [3.55, 3.17, 15.98], [4.77, 4.28, 16.03], [1.26, 6.97, 16.03], [6.86, 0.99, 17.56], [3.36, 2.76, 17.56], [0.12, 4.7, 17.61], [3.62, 6.55, 17.61], [4.86, 4.69, 18.5], [1.36, 6.57, 18.5], [1.06, 2.82, 18.71], [4.57, 0.94, 18.71], [5.81, 2.8, 19.6], [2.3, 0.95, 19.6], [6.07, 6.51, 19.66], [2.57, 4.74, 19.66], [1.16, 3.22, 21.18], [4.66, 0.53, 21.18], [5.88, 6.92, 21.23], [2.37, 4.34, 21.23], [3.64, 3.47, 21.81], [0.13, 0.28, 21.81], [5.97, 2.6, 22.03], [2.47, 1.15, 22.03], [5.64, 5.65, 22.19], [2.13, 5.61, 22.19], [4.34, 1.86, 23.82], [0.83, 1.89, 23.82], [4.0, 4.91, 23.98], [0.5, 6.35, 23.98], [6.34, 4.03, 24.19], [2.83, 7.22, 24.19], [4.1, 0.58, 24.77], [0.59, 3.17, 24.77], [1.8, 4.28, 24.82], [5.31, 6.97, 24.82], [3.91, 1.04, 26.33], [0.37, 2.79, 26.36], [4.12, 4.71, 26.42], [0.62, 6.54, 26.42], [1.84, 4.72, 27.31], [5.35, 6.54, 27.31], [5.1, 2.82, 27.52], [1.64, 0.96, 27.47], [2.8, 2.85, 28.37], [6.32, 0.95, 28.33], [3.02, 6.45, 28.61], [6.52, 4.8, 28.61], [5.17, 3.12, 30.02], [1.62, 0.51, 29.94], [2.81, 6.97, 30.17], [6.32, 4.28, 30.17], [0.67, 3.63, 30.75], [3.88, 0.24, 31.04], [2.86, 2.73, 30.74], [6.35, 0.67, 30.66], [2.5, 5.73, 31.21], [6.0, 5.52, 31.21], [3.19, 9.56, 6.56], [6.69, 9.19, 6.57], [3.08, 11.92, 6.54], [6.58, 14.33, 6.54], [5.38, 11.69, 6.52], [1.88, 14.56, 6.52], [3.0, 8.07, 7.15], [6.5, 10.67, 7.16], [0.81, 11.68, 7.19], [4.32, 14.57, 7.19], [2.75, 8.32, 8.8], [6.26, 10.43, 8.8], [3.13, 12.14, 8.79], [6.64, 14.11, 8.79], [0.79, 12.2, 9.68], [4.3, 14.06, 9.68], [4.02, 10.24, 9.92], [0.52, 8.51, 9.92], [1.76, 10.32, 10.81], [5.26, 8.43, 10.81], [2.02, 13.99, 10.87], [5.53, 12.26, 10.87], [4.12, 10.72, 12.39], [0.61, 8.03, 12.39], [1.83, 14.42, 12.44], [5.33, 11.84, 12.44], [6.6, 10.97, 13.02], [3.09, 7.78, 13.02], [1.92, 10.1, 13.23], [5.43, 8.66, 13.23], [1.59, 13.15, 13.39], [5.09, 13.11, 13.39], [0.29, 9.36, 15.02], [3.79, 9.4, 15.02], [6.96, 12.41, 15.18], [3.46, 13.85, 15.18], [2.29, 11.53, 15.4], [5.79, 14.72, 15.4], [0.05, 8.09, 15.98], [3.55, 10.67, 15.98], [4.77, 11.78, 16.03], [1.26, 14.47, 16.03], [6.86, 8.5, 17.56], [3.36, 10.26, 17.56], [0.12, 12.2, 17.61], [3.62, 14.05, 17.61], [4.86, 12.19, 18.5], [1.36, 14.07, 18.5], [1.06, 10.32, 18.71], [4.57, 8.44, 18.71], [5.81, 10.3, 19.6], [2.3, 8.45, 19.6], [6.07, 14.01, 19.66], [2.57, 12.25, 19.66], [1.16, 10.72, 21.18], [4.66, 8.03, 21.18], [5.88, 14.42, 21.23], [2.37, 11.84, 21.23], [3.64, 10.97, 21.81], [0.13, 7.78, 21.81], [5.97, 10.1, 22.03], [2.47, 8.66, 22.03], [5.64, 13.15, 22.19], [2.13, 13.11, 22.19], [4.34, 9.36, 23.82], [0.83, 9.4, 23.82], [4.0, 12.41, 23.98], [0.5, 13.85, 23.98], [6.34, 11.53, 24.19], [2.83, 14.72, 24.19], [4.1, 8.09, 24.77], [0.59, 10.67, 24.77], [1.8, 11.78, 24.82], [5.31, 14.47, 24.82], [3.88, 8.46, 26.36], [0.4, 10.22, 26.33], [4.2, 12.2, 26.43], [0.69, 14.05, 26.43], [1.97, 12.26, 27.35], [5.48, 13.99, 27.35], [5.15, 10.29, 27.47], [1.59, 8.44, 27.52], [2.82, 10.3, 28.34], [6.31, 8.4, 28.37], [3.33, 14.38, 28.44], [6.84, 11.87, 28.44], [5.13, 10.74, 29.95], [1.66, 8.13, 30.01], [2.86, 14.4, 30.03], [6.37, 11.85, 30.03], [0.37, 11.01, 31.04], [4.18, 7.62, 30.75], [2.84, 10.58, 30.66], [6.37, 8.52, 30.73], [2.47, 12.86, 30.25], [5.98, 13.4, 30.26], [0.55, 5.61, 43.57], [2.3, 3.11, 43.28], [0.55, 3.11, 40.91], [2.3, 5.61, 41.09], [0.55, 5.62, 38.36], [2.31, 3.12, 38.36], [0.57, 3.28, 35.93], [2.38, 5.64, 35.19], [0.76, 5.16, 32.68], [2.38, 2.91, 33.71], [0.55, 0.61, 43.57], [2.3, 13.11, 43.28], [0.55, 13.11, 40.91], [2.3, 0.61, 41.09], [0.55, 0.61, 38.36], [2.31, 13.12, 38.36], [0.52, 13.11, 36.03], [2.49, 0.75, 35.99], [0.52, 0.65, 33.92], [2.29, 13.04, 33.75], [0.55, 10.62, 43.57], [2.3, 8.11, 43.28], [0.55, 8.11, 40.91], [2.3, 10.61, 41.09], [0.55, 10.62, 38.36], [2.31, 8.12, 38.36], [0.62, 7.92, 35.92], [2.15, 10.55, 36.03], [0.46, 10.84, 33.32], [2.13, 8.34, 33.52], [4.06, 5.61, 43.57], [5.81, 3.11, 43.28], [4.06, 3.11, 40.91], [5.81, 5.61, 41.09], [4.06, 5.62, 38.36], [5.81, 3.12, 38.36], [4.12, 3.31, 35.91], [5.88, 5.6, 35.19], [4.27, 6.1, 32.68], [5.65, 2.89, 33.53], [4.06, 0.61, 43.57], [5.81, 13.11, 43.28], [4.06, 13.11, 40.91], [5.81, 0.61, 41.09], [4.06, 0.61, 38.36], [5.81, 13.12, 38.36], [4.03, 13.12, 36.03], [5.66, 0.68, 36.03], [3.97, 0.4, 33.32], [5.79, 13.19, 33.75], [4.06, 10.62, 43.57], [5.81, 8.11, 43.28], [4.06, 8.11, 40.91], [5.81, 10.61, 41.09], [4.06, 10.62, 38.36], [5.81, 8.12, 38.36], [4.08, 7.95, 35.93], [6.0, 10.48, 35.99], [4.02, 10.57, 33.92], [5.9, 8.33, 33.71]], "largest_force_eV_per_A": 0.066}, "run_times": ["structure search with the learned potential PET-MAD and D3 (252 atoms): 753 s on 16 vCPUs (AMD EPYC).", "r²SCAN+rVV10 potentials and edges of a bulk crystal in our DFT code (32 atoms): 19 s on 16 vCPUs (Intel Xeon).", "HSE06 band edges of a bulk crystal in our DFT code (32 atoms): 12 s on 60 vCPUs (AMD EPYC).", "r²SCAN+rVV10 relaxation of a slab in our DFT code (252 atoms): 9,180 s on 16 vCPUs (Intel Xeon).", "r²SCAN+rVV10 relaxation of a slab in our DFT code, 3 runs (60 to 252 atoms): 83 to 1,189 s each on 16 vCPUs (AMD EPYC, Intel Xeon).", "r²SCAN+rVV10 single point of a slab in our DFT code (252 atoms): 401 s on 60 vCPUs (Intel Xeon).", "r²SCAN+rVV10 single point of a slab in our DFT code, 2 runs (60 to 192 atoms): 61 to 265 s each on 16 vCPUs (AMD EPYC, Intel Xeon)."]}